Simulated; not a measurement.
{"property": "how strain changes a point defect's energies", "host": "diamond", "formula": "C", "defect": "Be on a site of C paired with N on a site of C", "symbol": "Be_C–N_C", "method": "Plane-wave PAW DFT, in a supercell of 256 sites with one k-point away from Γ, Gaussian smearing of 0.01 eV and no symmetry, at 0 K and without vibrations, dispersion or spin–orbit coupling. Each charge starts from its own lowest site, structure and spin, which a search of many sites, rebonded shapes and random moves had found in r²SCAN and HSE06, without strain and with an older build. HSE06 relaxed the atoms to 0.005 eV/Å without strain, and to 0.01 at each strain of the series. DD-r²SCAN and r²SCAN each moved the atoms again, without strain. Each method has its own lattice and elastic constants, and its cutoff's middle is 510 eV in HSE06, 570 eV in DD-r²SCAN and 570 eV in r²SCAN. DD-r²SCAN is a dielectric-dependent global hybrid on r²SCAN, whose 17.3% of exact exchange is the inverse of r²SCAN's optical permittivity. G₀W₀ gives only the slope of the host's gap, on r²SCAN's orbitals and lattice and among 6×6×6 k-points. Each relaxed cell was searched for lower electronic states, with an open shell's net spin held. A strained one starts from the unstrained structure and magnetic order, so another form may come lower under strain. Dipoles come from the stress less the perfect supercell's, averaged over the defect's own symmetry. Charged formation energies have Kumagai and Oba's correction, with r²SCAN's static permittivity and its slope in the strain. Their dipoles take the band edge's own slope, in place of the program's estimated offset.", "known_error": "Against measurements, and as a share of their mean size, HSE06 missed the volumes of 12 dopants in Si, Ge, GaAs and diamond by 20% on average, the pressure shifts of 16 levels in Si, Ge, GaAs and InP by 19%, and the traceless dipoles of 6 defects in Si and diamond by 26%, with every clear sign right. Most of those levels' shifts are largely the band's own. No other host was checked, and so no oxide or nitride.", "definitions": "Strain and stress are positive in tension. The conventional cell's a lies along x and its b in the plane of x and y, and tensors are listed as xx, yy, zz, yz, xz and xy. The elastic dipole is minus the formation energy's slope in the strain, with the atoms' chemical potentials fixed. The relaxation volume is that energy's slope in the pressure, where 1 Å³ is 6.24 meV/GPa. It's the crystal's change of volume at a fixed number of sites. An atom's listed neighbours are only its nearest, and may leave out bonds that are over about a tenth longer. A charged defect's values depend on where its electrons go, and have the Fermi level tied to the valence band's top unless they name the conduction band. Where a strain splits either edge, dipoles and slopes take its mean, while the series takes the highest valence state and the lowest conduction one. Under biaxial strain the crystal is a film on the named plane with a free face, and under uniaxial stress a bar along the named direction with free sides, both by linear elasticity. Slopes are for the printed orientation under each equivalent plane or direction. The series takes at each sign the one that lowers the energy most, as if the defect could turn. Each charge is oriented and turned by itself, so the difference of two charges' printed slopes needn't be a level's.", "notes": [], "host_crystal": {"space_group": "Fd-3m", "a_b_c_Å": {"HSE06": [3.546, 3.546, 3.546], "DD-r²SCAN": [3.546, 3.546, 3.546], "r²SCAN": [3.56, 3.56, 3.56]}, "volume_per_atom_Å3": {"HSE06": 5.57, "DD-r²SCAN": 5.57, "r²SCAN": 5.64}, "bulk_modulus_GPa": {"HSE06": 470, "DD-r²SCAN": 471, "r²SCAN": 451}, "elastic_constants_in_HSE06_GPa": {"C11": 1138, "C12": 137, "C44": 609}, "band_gap_eV": {"HSE06": 5.33, "DD-r²SCAN": 5.62, "r²SCAN": 4.36}, "gap_under_pressure_meV_per_GPa": {"HSE06": 5.3, "DD-r²SCAN": 5.5, "r²SCAN": 5.2, "G₀W₀": 6.2}, "dipole_to_add_per_unit_charge_for_the_conduction_band_in_HSE06_eV": [2.5, 2.5, 2.5, 0.0, 0.0, 0.0]}, "states": [{"charge": 1, "net_spin_μB": 2, "structure_in_HSE06": {"point_group_within_0.04_Å": "3m", "in_words": "One N has 3 C at 1.51 Å and 1 Be at 1.57 Å, and lies on a site of C, which in the perfect crystal has 4 neighbours at a mean 1.53 Å. One Be has 1 N at 1.57 Å and 3 C at 1.71 Å, and lies on a site of C, which in the perfect crystal has 4 neighbours at a mean 1.53 Å. The largest moments, in μB, are 0.27 on C, 0.27 on C, 0.27 on C and 0.16 on Be.", "nearest_atoms_Å": ["N -0.45 0.45 -0.45", "Be 0.45 -0.45 0.45", "C -1.28 -0.49 -1.28", "C 0.49 1.28 -1.28", "C -1.28 1.28 0.49", "C -0.44 -1.49 1.49", "C 1.49 0.44 1.49", "C 1.49 -1.49 -0.44"]}, "Bader_charges_and_volumes_in_HSE06": "N -1.24 e and 7.8 Å³; Be +1.62 e and 1.5 Å³", "elastic_dipole_eV": {"HSE06": [10.3, 10.3, 10.3, -2.8, 2.8, -2.8], "DD-r²SCAN": [10.5, 10.5, 10.5, -2.8, 2.8, -2.8], "r²SCAN": [10.2, 10.2, 10.2, -2.3, 2.3, -2.3]}, "relaxation_volume_Å3": {"HSE06": 3.5, "DD-r²SCAN": 3.6, "r²SCAN": 3.6}, "relaxation_volume_with_the_Fermi_level_at_the_conduction_band_Å3": {"HSE06": 4.4, "DD-r²SCAN": 4.4, "r²SCAN": 4.4}, "slopes_of_the_formation_energy": {"meV_per_%_of_biaxial_strain": {"(0 0 1), (0 1 0), (1 0 0)": {"HSE06": -182, "DD-r²SCAN": -187, "r²SCAN": -181}}, "meV_per_%_of_strain_under_uniaxial_stress": {"[1 1 0], [1 0 -1], [0 1 1]": {"HSE06": -62, "DD-r²SCAN": -64, "r²SCAN": -66}, "[1 -1 0], [1 0 1], [0 1 -1]": {"HSE06": -118, "DD-r²SCAN": -121, "r²SCAN": -113}}}}, {"charge": 0, "net_spin_μB": 1, "structure_in_HSE06": {"point_group_within_0.04_Å": "m", "in_words": "One N has 3 C at 1.50 to 1.51 Å and 1 Be at 1.60 Å, and lies on a site of C, which in the perfect crystal has 4 neighbours at a mean 1.53 Å. One Be has 1 N at 1.60 Å and 3 C at 1.63 to 1.77 Å, and lies on a site of C, which in the perfect crystal has 4 neighbours at a mean 1.53 Å. The largest moments, in μB, are 0.33 on C.", "nearest_atoms_Å": ["N -0.45 0.45 -0.49", "Be 0.45 -0.45 0.49", "C -1.28 -0.49 -1.32", "C 0.49 1.28 -1.32", "C -1.28 1.28 0.45", "C -0.44 -1.48 1.40", "C 1.48 0.44 1.40", "C 1.49 -1.49 -0.49"]}, "Bader_charges_and_volumes_in_HSE06": "N -1.20 e and 7.7 Å³; Be +1.62 e and 1.4 Å³", "elastic_dipole_eV": {"HSE06": [11.1, 11.1, 5.8, -2.5, 2.5, 1.4], "DD-r²SCAN": [11.3, 11.3, 6.1, -2.4, 2.4, 1.5], "r²SCAN": [11.2, 11.2, 5.4, -2.2, 2.2, 1.4]}, "relaxation_volume_Å3": {"HSE06": 3.2, "DD-r²SCAN": 3.2, "r²SCAN": 3.3}, "slopes_of_the_formation_energy": {"meV_per_%_of_biaxial_strain": {"(0 0 1)": {"HSE06": -209, "DD-r²SCAN": -213, "r²SCAN": -211}, "(0 1 0), (1 0 0)": {"HSE06": -142, "DD-r²SCAN": -149, "r²SCAN": -142}}, "meV_per_%_of_strain_under_uniaxial_stress": {"[1 1 0]": {"HSE06": -117, "DD-r²SCAN": -120, "r²SCAN": -118}, "[1 -1 0]": {"HSE06": -89, "DD-r²SCAN": -91, "r²SCAN": -91}, "[1 0 -1], [0 1 1]": {"HSE06": -45, "DD-r²SCAN": -49, "r²SCAN": -48}, "[1 0 1], [0 1 -1]": {"HSE06": -96, "DD-r²SCAN": -98, "r²SCAN": -92}}}}, {"charge": -1, "net_spin_μB": 0, "structure_in_HSE06": {"point_group_within_0.04_Å": "3m", "in_words": "One N has 3 C at 1.50 Å and 1 Be at 1.64 Å, and lies on a site of C, which in the perfect crystal has 4 neighbours at a mean 1.53 Å. One Be has 3 C at 1.64 Å and 1 N at 1.64 Å, and lies on a site of C, which in the perfect crystal has 4 neighbours at a mean 1.53 Å.", "nearest_atoms_Å": ["N 0.47 0.47 0.47", "Be -0.47 -0.47 -0.47", "C 1.30 1.30 -0.46", "C 1.30 -0.46 1.30", "C -0.46 1.30 1.30", "C 0.47 -1.42 -1.42", "C -1.42 0.47 -1.42", "C -1.42 -1.42 0.47"]}, "Bader_charges_and_volumes_in_HSE06": "N -1.15 e and 7.6 Å³; Be +1.61 e and 1.3 Å³", "elastic_dipole_eV": {"HSE06": [8.7, 8.7, 8.7, -0.4, -0.4, -0.4], "DD-r²SCAN": [8.9, 8.9, 8.9, -0.5, -0.5, -0.5], "r²SCAN": [8.7, 8.7, 8.7, -0.5, -0.5, -0.5]}, "relaxation_volume_Å3": {"HSE06": 3.0, "DD-r²SCAN": 3.0, "r²SCAN": 3.1}, "relaxation_volume_with_the_Fermi_level_at_the_conduction_band_Å3": {"HSE06": 2.1, "DD-r²SCAN": 2.1, "r²SCAN": 2.2}, "slopes_of_the_formation_energy": {"meV_per_%_of_biaxial_strain": {"(0 0 1), (0 1 0), (1 0 0)": {"HSE06": -153, "DD-r²SCAN": -158, "r²SCAN": -155}}, "meV_per_%_of_strain_under_uniaxial_stress": {"[1 1 0], [0 1 1], [1 0 1]": {"HSE06": -71, "DD-r²SCAN": -73, "r²SCAN": -71}, "[1 -1 0], [1 0 -1], [0 1 -1]": {"HSE06": -80, "DD-r²SCAN": -83, "r²SCAN": -82}}}}], "levels": [{"transition": "(+1/0)", "notes": ["In r²SCAN it lies outside the gap."], "above_the_valence_band_eV": {"HSE06": 0.17, "DD-r²SCAN": 0.3, "r²SCAN": -0.12}, "growth_of_its_distance_from_the_valence_band_meV_per_GPa": {"HSE06": -2, "DD-r²SCAN": -2, "r²SCAN": -2}, "growth_of_its_distance_from_the_conduction_band_meV_per_GPa": {"HSE06": 7, "DD-r²SCAN": 7, "r²SCAN": 7}}, {"transition": "(0/-1)", "above_the_valence_band_eV": {"HSE06": 1.25, "DD-r²SCAN": 1.38, "r²SCAN": 0.88}, "growth_of_its_distance_from_the_valence_band_meV_per_GPa": {"HSE06": -1, "DD-r²SCAN": -1, "r²SCAN": -1}, "growth_of_its_distance_from_the_conduction_band_meV_per_GPa": {"HSE06": 7, "DD-r²SCAN": 7, "r²SCAN": 6}}], "agreement_of_the_methods": "Each of the defect's volumes and slopes has 3 methods. Of the 19 that aren't close to zero, they agree on every sign, and their range is a median 3% of the largest size.", "series_in_HSE06": {"hydrostatic_pressure": {"volume_change_%": [-1.5, 0.0, 1.5], "pressure_GPa": [7.27, 0.0, -6.85], "band_gap_eV": [5.366, 5.328, 5.291], "charge_+1": {"change_in_formation_energy_meV": [154, 0, -155], "the_same_at_the_conduction_band_meV": [192, 0, -192], "mean_distance_from_N_to_its_3_nearest_C_Å": [1.499, 1.507, 1.514], "mean_distance_from_Be_to_its_1_nearest_N_Å": [1.564, 1.572, 1.58]}, "charge_0": {"change_in_formation_energy_meV": [140, 0, -141], "mean_distance_from_N_to_its_3_nearest_C_Å": [1.494, 1.501, 1.509], "mean_distance_from_Be_to_its_1_nearest_N_Å": [1.596, 1.605, 1.614]}, "charge_-1": {"change_in_formation_energy_meV": [130, 0, -131], "mean_distance_from_N_to_its_3_nearest_C_Å": [1.488, 1.495, 1.502], "mean_distance_from_Be_to_its_3_nearest_C_Å": [1.629, 1.638, 1.647]}, "(+1/0)_above_the_valence_band_eV": [0.154, 0.168, 0.182], "(0/-1)_above_the_valence_band_eV": [1.236, 1.246, 1.255]}, "biaxial_strain_on_(0 0 1)_unless_another_is_named": {"strain_%": [-2.0, -1.0, 0.0, 1.0, 2.0], "stress_GPa": [-26.73, -12.88, 0.0, 11.97, 23.08], "volume_change_per_unit_strain": 1.76, "band_gap_eV": [5.069, 5.2, 5.328, 4.952, 4.591], "rise_of_the_valence_top_beyond_its_mean_slope_meV": [146, 69, 0, 130, 254], "what_spin–orbit_coupling_would_add_to_that_rise_meV": [0, 0, 0, -5, -5], "charge_+1": {"change_in_formation_energy_meV": [450, 237, 0, -64, -155], "the_same_at_the_conduction_band_meV": [191, 109, 0, -440, -892], "mean_distance_from_N_to_its_3_nearest_C_Å": [1.489, 1.498, 1.507, 1.516, 1.525], "mean_distance_from_Be_to_its_1_nearest_N_Å": [1.556, 1.563, 1.572, 1.582, 1.592]}, "charge_0": {"plane": ["(0 1 0)", "(0 1 0)", null, "(0 0 1)", "(0 0 1)"], "change_in_formation_energy_meV": [191, 117, 0, -215, -440], "mean_distance_from_N_to_its_3_nearest_C_Å": [1.483, 1.492, 1.501, 1.51, 1.519], "mean_distance_from_Be_to_its_1_nearest_N_Å": [1.582, 1.593, 1.605, 1.614, 1.624]}, "charge_-1": {"change_in_formation_energy_meV": [145, 80, 0, -286, -575], "mean_distance_from_N_to_its_3_nearest_C_Å": [1.478, 1.486, 1.495, 1.504, 1.512], "mean_distance_from_Be_to_its_3_nearest_C_Å": [1.617, 1.628, 1.638, 1.649, 1.66]}, "(+1/0)_above_the_valence_band_eV": [-0.09, 0.048, 0.168, 0.017, -0.117], "notes": ["At -2% and +2%, (+1/0) lies in the valence band, so the charge +1 isn't stable in the gap there, though the supercell holds it."], "(0/-1)_above_the_valence_band_eV": [1.199, 1.209, 1.246, 1.174, 1.11]}, "uniaxial_stress_along_[1 1 0]_unless_another_is_named": {"strain_%": [-1.0, 0.0, 1.0], "stress_GPa": [-12.67, 0.0, 11.93], "volume_change_per_unit_strain": 0.87, "band_gap_eV": [5.247, 5.328, 5.13], "rise_of_the_valence_top_beyond_its_mean_slope_meV": [52, 0, 63], "what_spin–orbit_coupling_would_add_to_that_rise_meV": [-4, 0, -4], "charge_+1": {"direction": ["[1 1 0]", null, "[1 -1 0]"], "change_in_formation_energy_meV": [106, 0, -57], "the_same_at_the_conduction_band_meV": [25, 0, -255], "mean_distance_from_N_to_its_3_nearest_C_Å": [1.5, 1.507, 1.509], "mean_distance_from_Be_to_its_1_nearest_N_Å": [1.57, 1.572, 1.58]}, "charge_0": {"direction": ["[1 0 -1]", null, "[1 1 0]"], "change_in_formation_energy_meV": [22, 0, -118], "mean_distance_from_N_to_its_3_nearest_C_Å": [1.495, 1.501, 1.507], "mean_distance_from_Be_to_its_1_nearest_N_Å": [1.603, 1.605, 1.606]}, "charge_-1": {"direction": ["[1 1 0]", null, "[1 -1 0]"], "change_in_formation_energy_meV": [17, 0, -145], "mean_distance_from_N_to_its_3_nearest_C_Å": [1.492, 1.495, 1.501], "mean_distance_from_Be_to_its_3_nearest_C_Å": [1.634, 1.638, 1.645]}, "(+1/0)_above_the_valence_band_eV": [0.084, 0.168, 0.107], "(0/-1)_above_the_valence_band_eV": [1.24, 1.246, 1.219]}}, "run_times": ["HSE06 relaxation and search for lower states of the perfect supercell, in the DFT code (256 atoms): 982 s on 8 vCPUs (AMD EPYC).", "HSE06 relaxation and search for lower states, in the DFT code, 3 runs (256 atoms): 26 to 34 s each on one H100.", "HSE06 relaxations and searches for lower states under strain of the perfect supercell, in the DFT code, 4 runs (256 atoms): 34 to 77 s each on one H200.", "HSE06 relaxations and searches for lower states under strain, in the DFT code, 3 runs (256 atoms): 155 to 179 s each on one H100.", "HSE06 relaxations and searches for lower states under strain of the perfect supercell, in the DFT code, 2 runs (256 atoms): 44 to 67 s each on one H100.", "DD-r²SCAN relaxation and search for lower states of the perfect supercell, in the DFT code (256 atoms): 31 s on one H200.", "DD-r²SCAN relaxation and search for lower states, in the DFT code, 3 runs (256 atoms): 40 to 44 s each on one H100.", "r²SCAN relaxation and search for lower states of the perfect supercell, in the DFT code (256 atoms): 198 s on 8 vCPUs (AMD EPYC).", "r²SCAN relaxation and search for lower states, in the DFT code, 3 runs (256 atoms): 163 to 465 s each on 8 vCPUs (AMD EPYC 9755)."]}